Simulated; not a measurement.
{"reaction": "Ru(C2H5)Cp(CO) + Si(OH)(CH3)(OSiH3)2 → RuH(OSi(CH3)(OSiH3)2)(C2H5)Cp(CO)", "site": "Si(OH)(CH3)(OSiH3)2 stands for a silanol beside a methyl. The surface is a low-k SiOCH.", "fragment": "Ru(C2H5)Cp(CO) is a fragment of the precursor Ru(C2H5)Cp(CO)2, and the cost of making it is left out.", "what": "Oxidative addition. It breaks H–O, and makes Ru–H and Ru–O.", "abbreviations": {"Cp": "cyclopentadienyl, C5H5"}, "about": "In area-selective deposition, unwanted growth often starts at a few sites or flaws of the surface that should stay bare. This is one first reaction at such a site, of a precursor, a fragment of one, an inhibitor, a co-reactant or a by-product. The second reactant is a small molecule that stands for one site of a surface, and its other groups only cap the bonds that would go on into the solid. It's free in the gas, so it lacks the solid's stiffness, crowding and neighbouring sites, and a cap that bends round and binds can set a value or a trend. Each molecule is taken as a monomer, though some dimerise, as many of Al's do. The entropies and rates are those of two free molecules, so they don't give a chance of sticking to a surface. The reaction was listed by rule, so the same pair may react faster in another way, and its molecules may never have been made. A complex may be held by a cap, and needn't be the lowest. Formulas show which atoms were joined at the start, and no multiple bonds.", "method": {"program": "PySCF 2.15.1, in Gaussian basis sets with density fitting. Elements beyond Kr have scalar-relativistic core potentials, and lighter ones no relativity.", "search": "The learned potential OrbMol-v2 searched each molecule's shapes, conformers and spins. It sought the path from random guesses with the bonds half made, and by drawing the free molecules together, and followed each saddle down on both sides. Isomers of one complex are taken to interconvert freely.", "structures": "The lowest few forms of each molecule and the lowest path's saddles were relaxed in ωB97X-D3(BJ), in def2-TZVP with def2-SVP on C and H. So were that path's intermediates, and the reactants' complex and the deepest one where the potential binds them by over 34 kJ/mol, in one whole spin. That functional also gave the harmonic vibrations (by finite differences), the dipoles, the Mayer bond orders and the Hirshfeld charges, whose free atoms are spherical, spin-restricted Hartree–Fock ones.", "energies": "Single points on those structures in def2-TZVPD, with no counterpoise correction. ωB97M-V is the main method, and each molecule has the spin that is lowest in it. Open shells are unrestricted, and so is a singlet saddle, pair's complex or molecule with a partly filled d shell, where ωB97X-D3(BJ) finds that lower. Those states were tested for stability only in that functional, from which the others start. The d⁰ molecules of Cr, Ru and Os were tested too, unless a doubt says otherwise, but are taken as open shells only where all four functionals prefer that by 8 kJ/mol or more, since exact exchange favours it. Other singlet molecules are restricted and untested. r²SCAN has no exact exchange, and usually puts barriers too low. Spin–orbit coupling is left out, but for the levels of free O, OH and halogen atoms, which are from separate first-order PBE0 runs in our DFT code.", "thermal_terms": "Ideal gases at 1 bar, of rigid rotors with unscaled harmonic vibrations, each in one conformer. The entropy of modes under about 100 cm⁻¹ is damped by Grimme's formula. All the methods share these terms.", "rates": "Transition-state theory from the free reactants over each saddle, with Eckart's tunnelling. That is in series with their meeting, as hard spheres 5 Å across, and with the products' parting, by detailed balance with such a meeting (or for a single product, with its falling apart at kT/h). They're forward rates, in the limit of high pressure, with any complex in a steady state. An error of 10 kJ/mol changes one eightfold at 300 °C. The shared entropies' error can be tenfold too, and isn't in the spread."}, "known_errors": ["Against measurements on small molecules, ωB97M-V missed three of our five marks. Its reaction enthalpies are off by 7 kJ/mol on average (8%) in 27 cases with no transition metal, which passed, and by 20 (24%) in 14 with one, which missed. Its 16 rates of abstraction are off threefold on average, which passed. Its 12 other rates are off twentyfold, and their changes between like cases by 106%, which missed. The worst are its only two of transition metals: Ti(NMe2)4 with NH3 is ten million times too slow, for no known reason, and Fe(CO)4 with H2, which changes spin, 20,000 times too fast. Its 20 activation energies are off by 7 kJ/mol (42%), which missed. In that order CCSD(T), which lacks that Ti case, is off by 6%, 16%, elevenfold, eightfold and 21%. Four more cases have no calculated rate. Nearly all the rates are of silanes and germanes, and none is of Mo, W, Ru, Rh or Ir, nor of an exchange between centres, a silylation, an addition to an oxo or a transfer of O.", "In 47 random cases with a rate, most of them small, a separate search from other random starts gave one over ten times higher in 1 (2%), by 300,000 times, and over ten times lower in 2.", "DFT refines only the potential's lowest saddle for a stage, unless that fails. ", "No site's model was checked against a measurement on a surface. So a small difference between two sites may be chance."], "molecules": {"Ru(C2H5)Cp(CO)": {"spin": "singlet", "charges_e": ["Ru +0.29"], "dipole_D": 2.5, "symmetry_number": 1}, "Si(OH)(CH3)(OSiH3)2": {"spin": "singlet", "reacting_bonds": ["H–O 0.96 Å, order 0.93"], "dipole_D": 0.54, "symmetry_number": 1}, "RuH(OSi(CH3)(OSiH3)2)(C2H5)Cp(CO)": {"spin": "singlet", "reacting_bonds": ["Ru–H 1.58 Å, order 0.77", "Ru–O 2.05 Å, order 0.59"], "charges_e": ["Ru +0.45"], "dipole_D": 5.4, "symmetry_number": 1}}, "the_parted_bond_in_the_product": "H–O 2.32 Å, order 0.00", "reaction_enthalpy_at_298_K_kJ_mol": {"ωB97M-V": 22.5, "PW6B95-D3(BJ)": 24.7, "PBE0-D3(BJ)": 26.1, "r²SCAN-D4": 2.7, "range": "23.4 kJ/mol, 123% of their mean size", "signs": "agree"}, "of_which_zero_point_kJ_mol": 6.7, "reaction_entropy_at_298_K_J_mol_K": -219.6, "ωB97M-V_reaction_free_energy_at_1_bar_kJ_mol": {"100 °C": 104.9, "200 °C": 127.4, "300 °C": 149.9, "400 °C": 172.3}, "paths": [{"whole_spin": "singlet", "tries": 300, "path": "The lowest found. A lower one may exist.", "stages": [{"saddle_between": "the reactants' complex and the product, by descents on the potential, whose saddle is like this one", "imaginary_mode_cm-1": "1113i", "enthalpy_over_the_free_reactants_at_298_K_kJ_mol": {"ωB97M-V": 76.7, "PW6B95-D3(BJ)": 77.8, "PBE0-D3(BJ)": 73.7, "r²SCAN-D4": 51.0, "range": "26.8 kJ/mol, 38% of their mean size", "signs": "agree"}, "of_which_zero_point_kJ_mol": -1.0, "entropy_at_298_K_J_mol_K": -212.0, "parting": ["H–O 1.42 Å, order 0.24"], "forming": ["Ru–H 1.60 Å, order 0.61", "Ru–O 2.13 Å, order 0.39"], "charge_on_the_first_reactants_atoms_e": 0.27, "structure_Å": "Ru 0.00 0.00 0.00; C -1.95 -0.30 0.78; H -1.93 -1.12 1.51; H -2.60 -0.63 -0.05; C -2.51 0.98 1.40; H -3.60 0.88 1.60; H -2.03 1.23 2.35; H -2.38 1.84 0.73; C 1.07 1.53 1.32; H 0.74 2.56 1.43; C 0.67 0.44 2.13; H -0.02 0.48 2.97; C 1.27 -0.75 1.61; H 1.18 -1.75 2.03; C 2.10 -0.37 0.50; H 2.72 -1.04 -0.09; C 1.96 1.03 0.31; H 2.46 1.64 -0.45; C -0.33 -1.56 -0.94; O -0.46 -2.57 -1.47; C -3.72 1.98 -1.95; H -4.18 1.44 -1.11; H -3.58 3.03 -1.67; H -4.42 1.94 -2.81; Si -2.11 1.21 -2.42; O -0.97 1.40 -1.27; H 0.20 0.62 -1.46; O -2.34 -0.38 -2.77; Si -2.09 -1.25 -4.14; H -2.49 -2.65 -3.89; H -2.90 -0.70 -5.26; H -0.65 -1.21 -4.53; O -1.54 1.91 -3.80; Si -0.04 2.49 -4.12; H 1.01 1.51 -3.70; H 0.07 2.69 -5.59; H 0.20 3.78 -3.42"}], "lowest_complexes_found": [{"what": "the reactants' complex", "enthalpy_over_the_free_reactants_at_298_K_kJ_mol": {"ωB97M-V": -44.9, "PW6B95-D3(BJ)": -46.5, "PBE0-D3(BJ)": -45.8, "r²SCAN-D4": -44.8, "range": "1.7 kJ/mol, 4% of their mean size", "signs": "agree"}, "entropy_at_298_K_J_mol_K": -207.4, "parting": ["H–O 0.97 Å, order 0.85"], "forming": ["Ru–H 2.56 Å, order 0.03", "Ru–O 3.51 Å, order 0.00"], "charge_on_the_first_reactants_atoms_e": 0.13}]}], "rates": {"°C": [100, 200, 300, 400], "log10_rate_constant_cm3_per_molecule_and_s": {"ωB97M-V": [-27.9, -25.7, -24.2, -23.1], "PW6B95-D3(BJ)": [-28.1, -25.8, -24.3, -23.2], "PBE0-D3(BJ)": [-27.5, -25.4, -23.9, -22.9], "r²SCAN-D4": [-24.3, -22.9, -21.8, -21.1], "range": [3.8, 2.9, 2.5, 2.1]}, "ωB97M-V_log10_chance_per_collision": [-18.3, -16.1, -14.6, -13.6], "ωB97M-V_limited_at_300_°C_by": "a saddle", "ωB97M-V_tunnelling_factor_at_the_highest_saddle": [2.4, 1.7, 1.4, 1.3]}, "doubts": ["Some of these results are doubtful; see the notes after them."], "notes_on_the_results": {"doubts": ["In ωB97X-D3(BJ) RuH(OSi(CH3)(OSiH3)2)(C2H5)Cp(CO) has a singlet form at least 68 kJ/mol lower, in which a new C–H bond has formed and a ligand has left the Ru, so it may not last."]}, "run_times": ["search over shapes, conformers and spins, with the learned potential OrbMol-v2, 2 runs (17 to 20 atoms): 109 to 138 s each on 4 vCPUs (AMD EPYC).", "ωB97X-D3(BJ) relaxations and vibrations, and single points in four functionals, in PySCF, 2 runs (17 to 20 atoms): 1,433 to 1,464 s each on 8 vCPUs (AMD EPYC).", "search over shapes, conformers and spins, with the learned potential OrbMol-v2 (37 atoms): 652 s on 16 vCPUs (AMD EPYC).", "ωB97X-D3(BJ) relaxations and vibrations, and single points in four functionals, in PySCF (37 atoms): 14,889 s on 32 vCPUs (Intel Xeon).", "search for a reaction's path, with the learned potential OrbMol-v2, 3 runs (37 atoms): 2,194 to 2,210 s each on 16 vCPUs (AMD EPYC).", "ωB97X-D3(BJ) saddle search and vibrations, and single points in four functionals, in PySCF (37 atoms): 7,060 s on 32 vCPUs (AMD EPYC).", "ωB97X-D3(BJ) relaxation of a complex, its vibrations, and single points in four functionals, in PySCF (37 atoms): 9,856 s on 32 vCPUs (AMD EPYC)."]}